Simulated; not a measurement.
{"formula": "Sr6N3Br2Cl", "space_group": "P-3m1", "property": "orbital make-up of the electronic states", "method": {"name": "r²SCAN, with Löwdin's projections of the states", "program": "our DFT code", "known_error": "In our tests on 61 crystals, our DFT code and VASP agreed within 0.05 eV on a centre and 1 point on a share nine times in ten, but another choice of orbitals often changes a share by 10 to 60% of itself, and typically moves a centre by 0.1 eV, or by 0.3 for an early metal's d and 0.7 for a metal's p."}, "notes": ["Our DFT code projects the states on free atoms' orbitals, made orthogonal by Löwdin's method, and our own script averages over energy, so counts and shares are approximate.", "A shell's centre is the mean energy of the middle 80% of its filled states, over all its element's atoms, and its marks are the means around their 10% and 90% points. Its count includes its share of the bonds, so a formally empty shell has one too.", "What a shell has below the lowest energy that is counted, as in the 2s bands of N, O and F, is left out, so its count can be short.", "Energies are from the valence-band top, and states are counted down to −12 eV. A shell may have gaps between its marks, so its centre is a mean and needn't be a level. Weight in a distant band can pull a mark far out, and the centre too.", "The shares of the highest filled and the lowest empty state are means over any states that are degenerate with them. Those within 0.3 eV can differ, since a flatter band nearby can outweigh that state.", "The rest of the states lies in shells that aren't named, such as most elements' outer s, or in no orbital, as between the atoms. Most metals' empty p shells aren't projected on, so their neighbours' counts and shares take in part of that weight.", "The empty d shell of Sr is projected on for the shares, and not for the counts.", "The d shell of Sr is wide enough to take in part of the neighbours' states, so its weight in the filled states can be too high.", "These states are calculated without spin–orbit coupling, which would split Br 4p.", "The remaining notes are on the crystal's structure and ground state.", "The gap in r²SCAN is typically 20 to 30% too narrow, by our tests."], "values": {"filled_shells": {"N 2p": {"electrons_per_atom": 4.9, "centre_eV": -0.31, "lower_mark_eV": -0.8, "upper_mark_eV": 0.0}, "Br 4p": {"electrons_per_atom": 5.7, "centre_eV": -4.16, "lower_mark_eV": -4.8, "upper_mark_eV": -3.3}, "Cl 3p": {"electrons_per_atom": 5.8, "centre_eV": -4.88, "lower_mark_eV": -5.4, "upper_mark_eV": -4.3}}, "shares_within_0.3_eV_of_the_valence_band_top_percent": {"N 2p": 75, "Sr 4d": 20, "the rest": 4}, "shares_within_0.3_eV_of_the_conduction_band_bottom_percent": {"Sr 4d": 93, "N 2p": 1, "the rest": 5}, "shares_of_the_highest_filled_state_percent": {"N 2p": 79, "Sr 4d": 15, "Br 4p": 1, "the rest": 4}, "shares_of_the_lowest_empty_state_percent": {"Sr 4d": 95, "the rest": 5}}, "structure": {"cell": {"a": 3.918, "c": 21.691}, "sites": [["Sr", "2c", 0, 0, 0.2771], ["Sr", "2d", "1/3", "2/3", 0.0615], ["Sr", "2d", "1/3", "2/3", 0.5999], ["N", "1a", 0, 0, 0], ["N", "2d", "1/3", "2/3", 0.3386], ["Br", "2d", "1/3", "2/3", 0.8307], ["Cl", "1b", 0, 0, 0.5]], "relaxed_in": "r²SCAN", "starting_structure": "a guess, made by putting other elements into another crystal's structure, and relaxing or resizing it with learned potentials"}, "ground_state": {"method": "r²SCAN", "program": "our DFT code", "energy_above_hull_meV_per_atom": 0, "magnetic_order": "none"}, "run_times": {"this_property": ["Our DFT code, r²SCAN single point with density of states, 2 runs (12 atoms, 192 k-points, 768-point k-mesh for the density of states): 12 to 25 s each on 16 vCPUs (Intel Xeon).", "Of these, the runs added for the analysis of the shells (methods run: r²SCAN) used 3.2 vCPU-minutes.", "Of these, the runs added for the analysis of the band edges (methods run: r²SCAN) used 6.7 vCPU-minutes.", "A calculation may also rest on runs that weren't added for it."]}}